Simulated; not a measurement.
{"film": "amorphous In–Ga–Zn oxide (In:Ga:Zn = 1:2:1)", "defect": "one H in an oxygen vacancy", "series": "Single H atoms in oxygen vacancies in amorphous In–Ga–Zn oxide (In:Ga:Zn = 1:2:1), from site to site", "method": "Plane-wave PAW DFT in our DFT code, at the one k-point (¼, ¼, ¼) and at the film's own fixed lattice. r²SCAN found the structures, with the middle of a smooth cutoff at 330 eV in the searches and then at 540 eV. HSE06, DD-PBE0 and HISS are single points at those structures, at 510 eV. DD-PBE0 has 1/ε∞ = 0.287 of exact exchange, by the film's calculated ε∞, and HISS is a double range-separated hybrid. An even number of electrons was relaxed without spin, and then tested for a lower magnetic state in r²SCAN, but in the hybrids only at saddles with a narrow gap. \"HSE06, relaxed\" is no single point, but has each structure converged again in HSE06. At each charge DFT relaxed starting structures about the site, and for a full shell that stayed there a learned potential proposed more. The lowest form at the site was taken, which needn't be the lowest in the cell. Where hops were searched, it then settled, step by step, into any lower minimum that it reaches with its electrons kept, either over less than 0.2 eV or, if that minimum is no hop away, by a way no higher than its lowest hop. Values are for the settled form unless they say otherwise. Only forms with the H on metal were searched, and a hydroxyl beside trapped electrons may lie lower. Further electrons count as the defect's if a metal within 4.2 Å of the H has a good share of them, so their trap may be a new bond beside it. Some starts at −1 moved metals or an O by 1 to 3 Å to make room for one, and how fast such a form arises is unknown. The learned potential followed up only the first round of those starts, and only where that gave a new or lower form. A hop moves an O or H by over 1.5 Å to another site, or changes what an H is bonded to. It keeps any trapped electrons at every minimum and saddle on its way, and in r²SCAN has a barrier back of at least 0.15 eV. Its barrier is r²SCAN's highest saddle over the start, with no zero-point energy or correction for images. Where it has several, those within 0.1 eV of that one were tested too, and some lower ones, as where its prefactor is large. Its rate adds the waiting time over any of them that lengthens the wait by a quarter or more in some method. An untested one may still be the slowest. A rate is along that one way, and counts no time in any minimum but the start. A hop's end may fall further. A single hop may be undone, so these aren't the activation energies of diffusion. Climbing-image nudged elastic bands (NEBs) ran towards the likeliest neighbouring minima. A saddle was sought at each hump, and any that converged was relaxed down both sides, until saddles, or NEBs with no hump, joined the two ends, or a few rounds had run. The lowest hops found are given, with each sort of end in turn. Rates are from harmonic transition-state theory with quantum modes and no thermal expansion, times Skodje and Truhlar's tunnelling factor for a parabolic barrier. A prefactor is one saddle's rate divided by exp(−barrier/kT), so it includes the zero-point energy, which the barrier leaves out. Every method's rate has r²SCAN's prefactor, in which any other mode within 15 cm⁻¹ of zero counts as 15. The modes are the whole cell's, at the lower cutoff. Structures and charges are r²SCAN's. In, Ga and Zn count as bonded to O within 2.65, 2.35 and 2.5 Å, and to H within 2.45, 2.2 and 2.25. A bond to O is broken or made if it passes that by 0.15 Å on both sides. Coordinates are in Å from the O, the vacant site, the H or the middle of two H.", "film's_making": "The film is modelled by 8 cubic, periodic and stoichiometric cells of 171 atoms, with no surface and no hydrogen of their own. A learned potential cooled each from a melt, at 10 K/ps from 1,900 to 700 K, at no pressure. r²SCAN relaxed the cells to zero pressure, though a cube keeps a shear stress of about 1 GPa, and aged them: it put a vacancy (neutral, and +2) or a proton at each O, or a hydride beside each metal atom, relaxed, undid that and relaxed again, and kept any form that was over 0.04 eV lower with no O–O or metal–metal bond. A wider search can still find lower ones. A sputtered or ALD film isn't made so, and its structure may differ.", "known_errors": "At 34 sites r²SCAN's search was repeated with twice the effort and another seed. Of their 50 lowest barriers, 37 stayed within 0.05 eV. The rest moved by a median of 24%, and three several-fold, mostly as the defect began in another form. At the full cutoff and with opposite finite differences, 12 hops' r²SCAN prefactors moved by 0.08 of a decade (root mean square; 20%), but the harmonic approximation itself wasn't tested. Converged again in cells eight times as large, in r²SCAN at the lower cutoff, 61 barriers moved by 0.10 eV (root mean square; 12% of their mean), and most where the defect rearranges the film widely. Nine more had saddles whose filled level lay over r²SCAN's conduction edge or within 0.3 eV of it, and at least four of those ionised. Even with their electrons kept at the defect, the nine fell by 25% on average (17% in HSE06 at those structures), and two by over 75%. At the same structures, 31 r²SCAN barriers differed in VASP by 0.05 eV (root mean square; 6%). Against the RPA at the same structures, 36 barriers of defects with H were on average 12% lower in r²SCAN, and 7 to 8% in HSE06 and DD-PBE0, while HISS's scattered by 12%. For 24 of bare vacancies, the root mean square difference was 5% in HSE06 and DD-PBE0, 10% in r²SCAN and 14% in HISS.", "lab_check": "We found no measured barrier or rate that is known to be this defect's, so these values are unchecked. Models of films' anneals and transistors' drift that were built on like calculations have missed their tests against measurements.", "cell": {"atoms": "In18 Ga36 Zn18 O99", "side_Å": 12.83, "film's_density_g/cm³": 5.66}, "site": "cell 3, site 118 (InGaZn), an O that was chosen at random, apart from its cell's others", "charges": [{"charge": "+1", "start": {"vacant_O_site_in_the_perfect_film": {"its_metals_(and_how_many_O_each_has)": "Ga at 1.84 Å (4 O), Zn at 1.92 Å (5 O), In at 2.10 Å (6 O)", "Bader_charge_e": -1.29, "electron's_potential_energy_over_the_mean_at_O_eV": 0.4}, "hydrogen_is": "H on metal", "hydrogen": [{"nearest_O_Å": 2.811, "its_metals": "Ga at 1.64 Å (3 O), Zn at 1.86 Å (4 O)", "Bader_charge_e": -0.45}]}, "search": "77 relaxations at neighbouring places, 27 NEBs and 37 saddles", "hops": [{"hop": "from H on metal to a hydroxyl", "saddles_on_the_way": 1, "H_moves_Å": [2.02], "film's_change": {"furthest_move": "Zn by 0.59 Å", "move_over_0.5_Å": "1 Zn", "bonds_broken": "1 In–O and 1 Zn–O", "bonds_made": "1 Zn–O"}, "saddle": {"its_unstable_mode_moves_most": "H", "hydrogen": [{"nearest_O_Å": 1.399, "next_O_Å": 2.66, "between_those_O_Å": 3.33, "nearest_O's_metals": "Ga at 1.89 Å (4 O), Zn at 1.98 Å (4 O), In at 2.34 Å (6 O)", "its_metals": "Zn at 1.89 Å (3 O), Ga at 2.01 Å (3 O)", "Bader_charge_e": 0.0}], "atoms_within_3.5_Å_of_the_moving_H_xyz": "H 0.00 0.00 0.00; O -1.27 0.55 -0.20; Zn -0.23 -1.03 1.58; Ga 1.81 -0.53 -0.71; Zn -2.25 -1.08 -0.75; Ga -0.96 2.04 -1.32; O 1.11 -0.17 -2.41; O 0.80 2.43 -1.05; O -1.73 -2.11 0.81; O -1.45 0.14 2.66; In 2.23 2.17 0.51; In -2.57 1.52 1.49; O 3.26 0.68 -0.51; O -1.57 -1.74 -2.47; Ga 0.10 -1.46 -3.13", "imaginary_wavenumber_cm⁻¹": 1339}, "end": {"hydrogen_is": "a hydroxyl", "hydrogen": [{"nearest_O_Å": 0.984, "next_O_Å": 2.62, "between_those_O_Å": 2.92, "nearest_O's_metals": "Ga at 1.95 Å (4 O), Zn at 2.05 Å (4 O), In at 2.37 Å (6 O)", "Bader_charge_e": 0.53}], "trapped_electrons": {"of_the_highest_filled_level": "Ga with 3 O has 21% (and gains 0.78 e), Zn with 3 O has 16% (and gains 0.41 e)", "closest_of_those_metals": "Ga–Zn at 2.77 Å, against 3.62 in the perfect film"}}, "end_over_the_start_eV": {"r²SCAN": 0.71, "HSE06": 0.71, "DD-PBE0": 0.77, "HISS": 1.02, "HSE06, relaxed": 0.7}, "barrier_eV": {"r²SCAN": 1.41, "HSE06": 1.47, "DD-PBE0": 1.53, "HISS": 1.75, "HSE06, relaxed": 1.47}, "barrier's_range_across_methods": {"eV": 0.34, "percent_of_their_mean": 22}, "zero-point_change_eV": -0.08, "rates": {"100 °C": {"prefactor_THz": 520.0, "log10_of_the_rate_per_second": {"r²SCAN": -4.3, "HSE06": -5.1, "DD-PBE0": -6.0, "HISS": -8.9, "HSE06, relaxed": -5.1}, "range_in_decades": 4.6, "H's_rate_over_D's": 4.2}, "250 °C": {"prefactor_THz": 140.0, "log10_of_the_rate_per_second": {"r²SCAN": 0.6, "HSE06": 0.0, "DD-PBE0": -0.6, "HISS": -2.7, "HSE06, relaxed": 0.0}, "range_in_decades": 3.3, "H's_rate_over_D's": 2.2}, "400 °C": {"prefactor_THz": 92.0, "log10_of_the_rate_per_second": {"r²SCAN": 3.4, "HSE06": 3.0, "DD-PBE0": 2.5, "HISS": 0.8, "HSE06, relaxed": 3.0}, "range_in_decades": 2.6, "H's_rate_over_D's": 1.8}}}, {"hop": "from H on metal to a hydroxyl", "saddles_on_the_way": 3, "H_moves_Å": [2.38], "film's_change": {"furthest_move": "In by 1.25 Å", "move_over_0.5_Å": "1 In, 1 Ga, 2 Zn and 2 O", "bonds_broken": "1 In–O, 2 Ga–O and 2 Zn–O", "bonds_made": "1 In–O, 2 Ga–O and 2 Zn–O"}, "saddle": {"its_unstable_mode_moves_most": "H", "hydrogen": [{"nearest_O_Å": 1.358, "next_O_Å": 2.6, "between_those_O_Å": 2.91, "nearest_O's_metals": "Ga at 1.84 Å (4 O), Zn at 2.01 Å (4 O), In at 2.23 Å (6 O)", "its_metals": "In at 1.94 Å (4 O), Zn at 1.94 Å (4 O)", "Bader_charge_e": -0.01}], "atoms_within_3.5_Å_of_the_moving_H_xyz": "H 0.00 0.00 0.00; O 0.25 0.23 1.32; In 0.65 1.13 -1.43; Zn -1.61 -0.84 -0.70; Ga 0.31 -1.52 1.90; O -0.62 -2.46 0.59; In -1.45 1.65 1.54; O -0.23 2.77 -0.32; O -2.73 0.15 0.63; Zn 1.83 1.39 1.72; O 2.38 1.83 -0.15; O 3.26 -0.93 -0.52", "imaginary_wavenumber_cm⁻¹": 1217}, "end": {"hydrogen_is": "a hydroxyl", "hydrogen": [{"nearest_O_Å": 0.998, "next_O_Å": 2.65, "between_those_O_Å": 2.92, "nearest_O's_metals": "Ga at 1.88 Å (4 O), Zn at 2.05 Å (4 O), In at 2.36 Å (6 O)", "Bader_charge_e": 0.48}], "trapped_electrons": {"of_the_highest_filled_level": "In with 4 O has 21% (and gains 0.73 e), Zn with 4 O has 17% (and gains 0.36 e)", "closest_of_those_metals": "In–Zn at 2.83 Å, against 3.37 in the perfect film"}}, "end_over_the_start_eV": {"r²SCAN": 1.05, "HSE06": 1.07, "DD-PBE0": 1.14, "HISS": 1.39}, "barrier_eV": {"r²SCAN": 1.45, "HSE06": 1.55, "DD-PBE0": 1.63, "HISS": 1.88, "HSE06, relaxed": 1.54}, "barrier's_range_across_methods": {"eV": 0.43, "percent_of_their_mean": 27}, "zero-point_change_eV": -0.1, "rates": {"100 °C": {"prefactor_THz": 5200.0, "log10_of_the_rate_per_second": {"r²SCAN": -3.8, "HSE06": -5.2, "DD-PBE0": -6.3, "HISS": -9.6, "HSE06, relaxed": -5.1}, "range_in_decades": 5.8, "H's_rate_over_D's": 3.0}, "250 °C": {"prefactor_THz": 1900.0, "log10_of_the_rate_per_second": {"r²SCAN": 1.3, "HSE06": 0.4, "DD-PBE0": -0.4, "HISS": -2.8, "HSE06, relaxed": 0.4}, "range_in_decades": 4.2, "H's_rate_over_D's": 2.0}, "400 °C": {"prefactor_THz": 1300.0, "log10_of_the_rate_per_second": {"r²SCAN": 4.3, "HSE06": 3.5, "DD-PBE0": 2.9, "HISS": 1.0, "HSE06, relaxed": 3.5}, "range_in_decades": 3.2, "H's_rate_over_D's": 1.7}}, "notes": ["At the end, relaxing in HSE06 led to another structure, with a move of 0.6 Å, so that has no value.", "Its prefactor is unusually large, as the modes are much softer at the saddle. The harmonic rate may be too high, or another of its saddles may limit it."]}, {"hop": "from H on metal to a hydroxyl", "saddles_on_the_way": 3, "H_moves_Å": [2.62], "film's_change": {"furthest_move": "In by 1.43 Å", "move_over_0.5_Å": "1 In, 2 Ga, 6 O and 3 Zn", "bonds_broken": "1 In–O, 2 Ga–O and 4 Zn–O", "bonds_made": "1 In–O, 2 Ga–O and 4 Zn–O"}, "saddle": {"its_unstable_mode_moves_most": "H", "hydrogen": [{"nearest_O_Å": 1.401, "next_O_Å": 2.58, "between_those_O_Å": 3.14, "nearest_O's_metals": "Ga at 1.84 Å (4 O), Ga at 1.84 Å (4 O)", "its_metals": "Zn at 2.04 Å (4 O), In at 2.21 Å (5 O)", "Bader_charge_e": 0.06}], "atoms_within_3.5_Å_of_the_moving_H_xyz": "H 0.00 0.00 0.00; O 0.09 0.02 -1.40; Zn -1.08 -0.40 1.68; In 1.13 1.44 1.25; Ga 1.92 -0.06 -1.47; O -2.39 0.93 0.30; O -0.02 2.57 -0.38; O 2.66 1.12 -0.30; Ga -0.70 -1.05 -2.66; Ga -1.76 2.24 -0.81; O 2.33 -1.69 -0.77; Zn -3.10 -0.72 -0.40; O -2.48 -1.70 1.17; O -2.42 -1.22 -2.16", "imaginary_wavenumber_cm⁻¹": 1366}, "end": {"hydrogen_is": "a hydroxyl", "hydrogen": [{"nearest_O_Å": 1.023, "next_O_Å": 1.52, "between_those_O_Å": 2.52, "nearest_O's_metals": "Ga at 1.83 Å (4 O), Ga at 1.85 Å (4 O)", "Bader_charge_e": 0.65}], "trapped_electrons": {"of_the_highest_filled_level": "In with 4 O has 27% (and gains 0.75 e), Zn with 4 O has 19% (and gains 0.36 e)", "closest_of_those_metals": "In–Zn at 2.76 Å, against 3.37 in the perfect film"}}, "end_over_the_start_eV": {"r²SCAN": 0.47, "HSE06": 0.53, "DD-PBE0": 0.62, "HISS": 0.89, "HSE06, relaxed": 0.52}, "barrier_eV": {"r²SCAN": 1.76, "HSE06": 1.97, "DD-PBE0": 2.1, "HISS": 2.51, "HSE06, relaxed": 1.94}, "barrier's_range_across_methods": {"eV": 0.75, "percent_of_their_mean": 36}, "zero-point_change_eV": -0.18, "rates": {"100 °C": {"prefactor_THz": 190000.0, "log10_of_the_rate_per_second": {"r²SCAN": -6.5, "HSE06": -9.3, "DD-PBE0": -11.0, "HISS": -16.6, "HSE06, relaxed": -8.9}, "range_in_decades": 10.1, "H's_rate_over_D's": 5.0}, "250 °C": {"prefactor_THz": 31000.0, "log10_of_the_rate_per_second": {"r²SCAN": -0.5, "HSE06": -2.5, "DD-PBE0": -3.7, "HISS": -7.7, "HSE06, relaxed": -2.2}, "range_in_decades": 7.2, "H's_rate_over_D's": 2.3}, "400 °C": {"prefactor_THz": 16000.0, "log10_of_the_rate_per_second": {"r²SCAN": 3.0, "HSE06": 1.5, "DD-PBE0": 0.5, "HISS": -2.6, "HSE06, relaxed": 1.7}, "range_in_decades": 5.6, "H's_rate_over_D's": 1.9}}, "notes": ["Its prefactor is unusually large, as the modes are much softer at the saddle. The harmonic rate may be too high, or another of its saddles may limit it."]}]}], "note_on_the_runs": "A run of rough relaxations has up to four, with the time of all and the steps of the longest.", "run_times": ["rough r²SCAN relaxations of a search, in our DFT code, 29 runs (171 atoms): 264 to 777 s each on 8 vCPUs (AMD EPYC, Intel Xeon).", "rough r²SCAN bands, with their saddles and descents, in our DFT code, 27 runs (171 atoms): 196 to 1,985 s each on 8 vCPUs (AMD EPYC, Intel Xeon).", "r²SCAN saddle search and single point, in our DFT code, 3 runs (171 atoms): 268 to 378 s each on 8 vCPUs (AMD EPYC).", "single points in HSE06, DD-PBE0, HISS, with the search for lower states, in our DFT code, 6 runs (171 atoms): 38 to 61 s each on one H200.", "HSE06 saddle search and single point, in our DFT code, 3 runs (171 atoms): 25 to 49 s each on one H200.", "r²SCAN relaxation and single point, in our DFT code, 3 runs (171 atoms): 202 to 282 s each on 8 vCPUs (AMD EPYC).", "HSE06 relaxation and single point, in our DFT code, 3 runs (171 atoms): 24 to 27 s each on one H200.", "the whole cell's rough r²SCAN force constants, by finite differences, in our DFT code, 4 runs (171 atoms): 169 to 222 s each on one H200."]}